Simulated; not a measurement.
{"formula": "Nb2Mn3Sn", "space_group": "P6_3/mmc", "property": "magnetic ground state among collinear orders", "method": {"name": "r²SCAN", "program": "dft", "known_error": "On metals of V to Ni other than oxides and halides in our tests, it told rightly whether a magnet has a net moment or is an antiferromagnet in 82 of 96, made strong magnets' net moments 14% too large on average, and gave moments to 13 of 22 that have no magnetic order. Its competing phases and elements may have used any of our builds. Put on one zero, their energies agreed within 0.13 meV per atom in nine of ten, but about one magnetic run in fifty ended in another state."}, "notes": ["The moments are spins alone, and a site's is that within a sphere whose radius is about 0.4 of its atom's shortest bond.", "The values with spin–orbit coupling rest on a further run, with no atom moved and the spins started along c. All the others leave it out.", "Plain r²SCAN's moments in the antiferromagnetic metals that we tested were about right where the measured ones are large, but 1 to 2 μB too high where those are about 2 μB or less. Plain r²SCAN also gives moments, small or large, to many metals that have no magnetic order.", "r²SCAN's large moments on Mn made several metals' volumes over 5% too large in our tests."], "caution": "Some of these results are doubtful; see the notes after them.", "values": {"magnetic_order": "antiferromagnetic", "kind_of_order_is_decided_in_this_method": true, "net_moment_μB_per_formula_unit": 0.0, "site_moments_μB": {"Nb": [0.12, -0.12], "Mn": [3.21, -3.21, 3.17, -3.17, 3.11, -3.11]}, "with_spin_orbit": {"sizes_of_spin_moments_μB": {"Mn": {"from": 3.11, "to": 3.21}}}, "without_it_on_the_same_k_points": {"sizes_of_spin_moments_μB": {"Mn": {"from": 3.11, "to": 3.21}}}, "list_of_orders": [{"order": "the ground state's order (spins opposed in 2/3 of the Mn–Mn pairs at 2.41 Å, 2/3 at 2.71 Å, 1/3 at 4.44 Å and 2/3 at 4.55 Å)", "energy_meV_per_magnetic_atom": -202}, {"order": "spins opposed in 2/3 of the Mn–Mn pairs at 2.41 Å, 2/3 at 2.71 Å, 1/3 at 4.44 Å and 1/3 at 4.55 Å", "energy_meV_per_magnetic_atom": -184}, {"order": "spins opposed in 2/3 of the Mn–Mn pairs at 2.41 Å, 2/3 at 2.71 Å, 2/3 at 4.44 Å and 2/3 at 4.55 Å", "energy_meV_per_magnetic_atom": -165}, {"order": "spins opposed in 2/3 of the Mn–Mn pairs at 2.41 Å, none at 2.71 Å, 2/3 at 4.44 Å and all at 4.55 Å", "energy_meV_per_magnetic_atom": -163}, {"order": "parallel spins on Mn with Nb opposed", "energy_meV_per_magnetic_atom": 0}]}, "structure": {"cell": {"a": 5.128, "c": 8.55}, "sites": [["Nb", "4f", "1/3", "2/3", 0.0646], ["Mn", "6h", 0.8236, 0.6472, 0.25], ["Sn", "2a", 0, 0, 0]], "relaxed_in": "r²SCAN", "starting_structure": "a guess, made by putting other elements into a structure that a learned potential had relaxed, and scaling its cell"}, "ground_state": {"method": "r²SCAN", "program": "dft", "energy_above_hull_meV_per_atom": 38}, "notes_on_the_results": {"notes": ["By their coarse meshes of k-points, the list's energies can be several meV off.", "Spins are opposed in 2/3 of the Mn–Mn pairs at 2.41 Å and in 2/3 at 2.71 Å.", "This is the lowest state found from 32 collinear starts. The list's distances and energies, per Mn, are from rougher runs with fewer k-points, on one structure close to the final one. With the two compared states relaxed and with the full k-points, this state lies 217 meV per Mn below the state whose large Mn spins are parallel. The list leaves out further states, from −158 up.", "In its magnetic order, a distortion strains the crystal by up to 0.7% and shifts atoms by up to 0.08 Å, which is averaged out in the structure that is given."]}}